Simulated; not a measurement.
{"series": "Wet etching by ClO⁻, as an oxidant, with 3 further water molecules: Si(SiH₃)–SiH₃, with OH or F on the centre", "what_changes": "the number of F groups on the centre", "about": "These values are gathered from the members' own records, and the series may have further members that aren't given here. A pair of members is compared in the methods that have both. The methods disagree on it if two put it in opposite orders, each by more than any stated margin, and it's otherwise too close to tell if one is within that margin. Signs are counted likewise. A percentage is null where the mean size is within the margin. Agreement between methods doesn't show that they're right.", "quantities": [{"quantity": "the free-energy barrier at 25 °C, in kJ/mol, as the largest rise from the separate reactants, their complex or an intermediate", "methods_and_checks": ["Each cluster is a free molecule, whose name gives the bond that breaks after a dash, or as atoms 1 and 2 of its SMILES, and one step's rate isn't a film's etch rate. The functionals' values are def2-TZVPD single points by PySCF 2.15.1, in SMD water unless another continuum is named, on B3LYP-D4's structures, which a learned potential proposed, and with B3LYP-D4's vibrations. Any CCSD(T) is Psi4 1.11's DLPNO, with MP2's correction to the basis limit and ωB97M-V's solvation. The separate reactants are the cluster alone, and the etchant with its waters, each at 1 mol/L but for water, which is pure. Every method's barrier is along the path whose top is the lowest found by ωB97M-V, though it may start from a minimum beside that path, and every method's highest free energy is on that same path, which needn't be the lowest by the other methods. These calculations missed their check against measurements. ωB97M-V's barriers are 13 kJ/mol (17%) off on average for molecules in water, and order 49 of 53 clearly different pairs rightly, but its differences are about as far off as the measured ones are large. Against films' etch rates it's 27 kJ/mol (30%) off for Si, Ge and their compounds, and 44 (54%) too low for metals' oxides. It orders only 24 of 35 clear pairs of films rightly, and wrongly makes nitride faster than silica in dilute HF, and Ge slower than Si in H₂O₂.", "The products' complex is the lowest oxidised form that was found, which may lie further steps beyond the last saddle.", "The search sought only the transfer of the oxidant's O, and not of its Cl, which may be much faster."], "members": [{"member": "Si(SiH₃)(OH)₂–SiH₃", "note": "Oxidation in one step.", "ωB97M-V": 39.6, "LC-ωPBE-D3(BJ)": 48.2, "CCSD(T)": 44.5, "ωB97M-V in C-PCM": 37.3}, {"member": "Si(SiH₃)F₂–SiH₃", "note": "Oxidation in several steps. Its record lists a doubt.", "ωB97M-V": 44.1, "PBE0-D3(BJ)": 41.0, "r²SCAN-D4": 40.9, "CCSD(T)": 41.0, "ωB97M-V in C-PCM": 45.2}]}, {"quantity": "the path's highest free energy above the separate reactants at 25 °C, in kJ/mol", "methods_and_checks": ["Each cluster is a free molecule, whose name gives the bond that breaks after a dash, or as atoms 1 and 2 of its SMILES, and one step's rate isn't a film's etch rate. The functionals' values are def2-TZVPD single points by PySCF 2.15.1, in SMD water unless another continuum is named, on B3LYP-D4's structures, which a learned potential proposed, and with B3LYP-D4's vibrations. Any CCSD(T) is Psi4 1.11's DLPNO, with MP2's correction to the basis limit and ωB97M-V's solvation. The separate reactants are the cluster alone, and the etchant with its waters, each at 1 mol/L but for water, which is pure. Every method's barrier is along the path whose top is the lowest found by ωB97M-V, though it may start from a minimum beside that path, and every method's highest free energy is on that same path, which needn't be the lowest by the other methods. These calculations missed their check against measurements. ωB97M-V's barriers are 13 kJ/mol (17%) off on average for molecules in water, and order 49 of 53 clearly different pairs rightly, but its differences are about as far off as the measured ones are large. Against films' etch rates it's 27 kJ/mol (30%) off for Si, Ge and their compounds, and 44 (54%) too low for metals' oxides. It orders only 24 of 35 clear pairs of films rightly, and wrongly makes nitride faster than silica in dilute HF, and Ge slower than Si in H₂O₂.", "The products' complex is the lowest oxidised form that was found, which may lie further steps beyond the last saddle.", "The search sought only the transfer of the oxidant's O, and not of its Cl, which may be much faster."], "members": [{"member": "Si(SiH₃)(OH)₂–SiH₃", "ωB97M-V": 39.6, "LC-ωPBE-D3(BJ)": 48.2, "CCSD(T)": 44.5, "ωB97M-V in C-PCM": 37.3}, {"member": "Si(SiH₃)F₂–SiH₃", "ωB97M-V": 35.7, "PBE0-D3(BJ)": 39.4, "r²SCAN-D4": 35.1, "CCSD(T)": 41.0, "ωB97M-V in C-PCM": 32.2}]}]}